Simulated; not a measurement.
{"material": "Pnnm In₄Te₃(010) on Pbcn CaB₂O₄(101)", "family": "junctions of semiconductors and insulators", "design": {"substrate": "CaB2O4", "film": "In4Te3", "fit": 1}, "method": "One abrupt interface between two stoichiometric slabs in vacuum, at 0 K, with the film strained to the substrate. Indices are on the axes of each space group's standard setting. Each crystal was relaxed beforehand in r²SCAN+rVV10 in VASP. The learned potential PET-MAD ranked its faces and endings, and with D3 chose the arrangement, and but for magnetic metals and some other magnets set the film's thinning and inner displacements and each slab's far face, which DFT holds as they are. r²SCAN+rVV10 in our DFT code (PAW, 480 eV, dipole correction) relaxed up to 6 Å on each side of the interface, and the same atoms of each slab alone, for up to three pairs of endings. The values are those of the pair with the highest work of separation less the cost of its two cuts, which is the potential's less what the bare slabs gain in DFT. Band edges are those of the unstrained bulk crystals in HSE06, plus any spin–orbit shift from r²SCAN in VASP, lined up by the atoms' potentials in each slab's middle, and followed to the interface along any field there.", "check_against_measurements": {"summary": "The valence offsets were compared with published measurements on 103 pairs, whatever face was measured, and the conduction offsets on 40, many of them derived from measured gaps. They were 0.91 and 0.93 eV off (root mean square). Half of the valence offsets were within 0.38 eV, but 19 missed by over 1 eV, and the worst by 3.9 eV. Sorted afterwards, those with a face that is said to be made neutral by a partly filled plane, or with a warning of a field, did no better than predicting no change, and those with a gap of over 6 eV were about 1.2 eV off. The work and the dipole are unchecked. About a fifth of the library was added after this comparison: most of its magnets, ordered alloys and semimetals, every crystal of over 24 atoms, and those with Pr, Nd or a noble gas.", "properties": {"valence offset": {"bar": "missed, with a mean error in a change of 0.92 eV, against a bar of 0.35 and 1.76 for predicting no change", "least_change_taken_as_resolved": "0.95 eV"}, "conduction offset": {"bar": "missed, with a mean error in a change of 0.70 eV, against a bar of 0.35 and 1.42 for predicting no change", "least_change_taken_as_resolved": "0.95 eV"}}}, "warnings": ["Only those faces of CaB₂O₄ that have small cells were tried, so it may have one of lower energy.", "Only those faces of In₄Te₃ that have small cells were tried, so it may have one of lower energy.", "Nothing tests how far the two crystals would react in time, or whether this interface could be grown. Other faces, endings or oxygen contents can give very different values."], "caution": "Some of these results are doubtful; see the notes after them.", "substrate": {"formula": "CaB2O4", "space_group": "Pbcn", "lattice_lengths_A": [11.622, 4.276, 6.104], "face": "(101)", "cells_in_the_ending": 1, "outer_planes_before_relaxing": "O, BO at 0.4 Å, BO₂ at 0.9 Å, Ca₂ at 1.4 Å (the cut goes through a plane of BO₂, and leaves it partly filled, with BO)", "on_the_relaxed_bare_face": "each element's outermost atom lies at a depth of 0.0 Å for O, 0.3 Å for B and 1.4 Å for Ca", "hse06_gap_eV": 7.22, "r2scan_rvv10_gap_without_spin_orbit_coupling_eV": 5.96, "spin_orbit_coupling_included": false, "bare_ionisation_energy_eV": 8.23, "bare_electron_affinity_eV": 1.01}, "film": {"formula": "In4Te3", "space_group": "Pnnm", "lattice_lengths_A": [12.834, 15.778, 4.45], "face": "(010)", "cells_in_the_ending": 1, "outer_planes_before_relaxing": "InTe, In at 1.8 Å, Te at 2.7 Å", "on_the_relaxed_bare_face": "each element's outermost atom lies at a depth of 0.0 Å for Te and 0.3 Å for In", "note": "The lattice lengths are the unstrained crystal's, and the bare levels the strained film's.", "hse06_gap_eV": 0.47, "r2scan_rvv10_gap_without_spin_orbit_coupling_eV": 0.36, "spin_orbit_coupling_included": true, "bare_ionisation_energy_eV": 4.58, "bare_electron_affinity_eV": 4.11}, "fit": "1 cell of In₄Te₃(010) on 1 of CaB₂O₄(101), with [001] along [010], in 56.1 Å² and 140 atoms; the film is strained by +2.3% and −3.9% in the plane and +1.8% along its normal", "values": {"valence_offset_eV": 4.35, "conduction_offset_eV": -2.4, "work_of_separation_J_per_m2": 0.43, "shortest_distance_across_A": 2.4, "interface_dipole_eV": 0.7, "alignment": "straddling (type I), with the lower conduction edge in In₄Te₃ and the higher valence edge in In₄Te₃"}, "standard_errors": {}, "definitions": {"valence_offset_eV": "The film's valence edge less the substrate's.", "conduction_offset_eV": "The film's conduction edge less the substrate's.", "work_of_separation_J_per_m2": "The energy to part the interface into two relaxed slabs, with the film still strained.", "shortest_distance_across_A": "The shortest distance between an atom of the substrate and one of the film.", "interface_dipole_eV": "How far joining raises the film's levels against the substrate's, from where a common vacuum level puts them."}, "search": ["the learned potential PET-MAD, with D3's dispersion, relaxed 32 placings, and has a work of separation of 0.53 J/m² for this one", "CaB₂O₄ ends, before relaxing and in one cell of its face, in O, BO at 0.4 Å, BO₂ at 0.9 Å, Ca₂ at 1.4 Å (the cut goes through a plane of BO₂, and leaves it partly filled, with BO)", "In₄Te₃ ends, before relaxing and in one cell of its face, in InTe, In at 1.8 Å, Te at 2.7 Å"], "other_endings": [], "bonding": "shortest distance across 2.40 Å (In–O, the film's atom first); contacts within 1.17 times their covalent radii and 0.7 Å of both atoms' shortest: In–O 1.8 per nm² at 2.40 Å, Te–Ca 3.6 per nm² at 3.42–3.60 Å", "structure": {"cell_A": [[4.276, 0.0, 0.0], [0.0, 13.127, 0.0], [0.0, 0.0, 60.48]], "symbols": "O O B O O B Ca Ca B O O B O O O O B O O B Ca Ca B O O B O O O O B O O B Ca Ca B O O B O O O O B O O B Ca Ca B O O B O O O O B O O B Ca Ca B O O B O O O O B O O B Ca Ca B O O B O O O O B O O B Ca Ca B O O B O O Te In In Te In In Te Te In In Te Te In In In In Te Te In In Te Te In In Te Te In In In In Te Te In In Te Te In In Te In In Te", "substrate_atoms": 98, "positions_from_the_learned_potential_A": [[1.17, 4.68, 7.39], [3.66, 6.22, 7.09], [0.72, 5.92, 7.31], [1.52, 7.07, 7.52], [3.32, 10.49, 8.16], [2.88, 7.03, 7.85], [0.98, 9.24, 8.47], [1.18, 2.99, 8.65], [2.9, 11.54, 8.81], [3.29, 7.84, 8.85], [1.51, 11.69, 9.01], [0.76, 12.79, 9.33], [3.65, 12.58, 9.4], [3.22, 3.16, 9.69], [1.2, 0.9, 9.61], [0.71, 4.46, 10.38], [3.61, 4.31, 10.26], [2.85, 5.35, 10.73], [0.98, 9.19, 10.76], [1.47, 5.5, 10.9], [3.3, 7.85, 11.11], [3.1, 1.23, 11.08], [1.42, 10.18, 11.51], [1.03, 6.56, 11.54], [2.8, 10.27, 11.73], [3.56, 11.36, 12.13], [0.66, 11.15, 12.17], [1.15, 1.69, 12.4], [3.12, 12.55, 12.5], [3.61, 3.09, 12.8], [0.72, 2.87, 12.84], [1.47, 3.96, 13.26], [3.29, 7.72, 13.45], [2.85, 4.06, 13.46], [0.98, 6.39, 13.83], [1.16, 12.95, 13.83], [2.85, 8.72, 14.2], [3.29, 5.05, 14.21], [1.47, 8.81, 14.4], [0.72, 9.9, 14.82], [3.61, 9.68, 14.86], [3.13, 0.26, 15.14], [1.15, 11.09, 15.22], [0.67, 1.67, 15.5], [3.56, 1.45, 15.54], [2.81, 2.54, 15.96], [0.99, 6.3, 16.15], [1.42, 2.64, 16.16], [3.3, 4.97, 16.53], [3.11, 11.53, 16.53], [1.42, 7.3, 16.9], [0.99, 3.64, 16.91], [2.81, 7.39, 17.1], [3.56, 8.48, 17.53], [0.67, 8.27, 17.56], [1.15, 11.97, 17.84], [3.13, 9.67, 17.92], [3.61, 0.25, 18.21], [0.72, 0.03, 18.24], [1.47, 1.12, 18.66], [3.29, 4.88, 18.85], [2.85, 1.22, 18.86], [0.98, 3.55, 19.23], [1.16, 10.11, 19.23], [2.85, 5.88, 19.6], [3.29, 2.22, 19.61], [1.47, 5.97, 19.8], [0.72, 7.06, 20.23], [3.61, 6.85, 20.26], [3.12, 10.51, 20.58], [1.15, 8.24, 20.67], [0.67, 11.92, 20.9], [3.56, 11.71, 20.93], [2.81, 12.81, 21.32], [0.99, 3.45, 21.57], [1.43, 12.89, 21.53], [3.3, 2.09, 21.89], [3.1, 8.68, 21.95], [1.42, 4.46, 22.29], [0.99, 0.77, 22.28], [2.8, 4.58, 22.5], [3.56, 5.63, 22.98], [0.66, 5.44, 22.93], [1.15, 9.05, 23.36], [3.15, 6.79, 23.52], [3.61, 10.48, 23.64], [0.71, 10.26, 23.69], [1.47, 11.36, 24.05], [3.33, 1.98, 24.18], [2.86, 11.49, 24.26], [0.99, 0.57, 24.54], [1.1, 7.16, 24.56], [2.9, 2.93, 24.98], [3.27, 12.55, 24.91], [1.53, 2.97, 25.31], [0.77, 4.1, 25.6], [3.67, 3.92, 25.56], [1.22, 5.32, 25.92], [0.92, 2.35, 53.39], [0.92, 12.37, 52.98], [3.06, 2.44, 51.56], [3.06, 12.77, 50.58], [3.06, 3.86, 49.16], [0.93, 12.73, 48.55], [3.07, 8.91, 48.84], [0.92, 2.39, 47.77], [3.06, 6.31, 47.7], [0.93, 10.17, 47.34], [0.93, 6.12, 45.77], [3.06, 12.72, 45.43], [3.06, 2.77, 45.34], [0.92, 8.9, 44.85], [0.93, 12.63, 43.57], [3.06, 5.63, 43.07], [3.06, 8.81, 43.0], [0.93, 2.28, 42.65], [0.92, 11.09, 41.24], [3.06, 2.17, 40.72], [0.92, 6.01, 40.6], [3.06, 12.57, 39.79], [0.92, 8.73, 39.67], [3.06, 4.51, 39.14], [3.06, 8.85, 37.74], [0.92, 2.25, 37.39], [0.92, 12.19, 37.31], [3.06, 6.06, 36.82], [3.06, 2.34, 35.54], [0.92, 9.34, 35.04], [0.92, 6.16, 34.96], [3.06, 12.68, 34.63], [3.07, 3.68, 33.09], [0.92, 12.89, 32.68], [3.06, 9.01, 32.62], [0.93, 2.38, 31.6], [3.04, 6.22, 31.89], [0.92, 10.43, 31.19], [0.91, 6.16, 29.99], [0.91, 8.83, 28.85], [2.96, 5.48, 27.49], [3.05, 8.76, 26.96]], "relaxed_positions_A": [[1.17, 4.68, 7.39], [3.66, 6.22, 7.09], [0.72, 5.92, 7.31], [1.52, 7.07, 7.52], [3.32, 10.49, 8.16], [2.88, 7.03, 7.85], [0.98, 9.24, 8.47], [1.18, 2.99, 8.65], [2.9, 11.54, 8.81], [3.29, 7.84, 8.85], [1.51, 11.69, 9.01], [0.76, 12.79, 9.33], [3.65, 12.58, 9.4], [3.22, 3.16, 9.69], [1.2, 0.9, 9.61], [0.71, 4.46, 10.38], [3.61, 4.31, 10.26], [2.85, 5.35, 10.73], [0.98, 9.19, 10.76], [1.47, 5.5, 10.9], [3.3, 7.85, 11.11], [3.1, 1.23, 11.08], [1.42, 10.18, 11.51], [1.03, 6.56, 11.54], [2.8, 10.27, 11.73], [3.56, 11.36, 12.13], [0.66, 11.15, 12.17], [1.15, 1.69, 12.4], [3.12, 12.55, 12.5], [3.61, 3.09, 12.8], [0.72, 2.87, 12.84], [1.47, 3.96, 13.26], [3.29, 7.72, 13.45], [2.85, 4.06, 13.46], [0.98, 6.39, 13.83], [1.16, 12.95, 13.83], [2.85, 8.72, 14.2], [3.29, 5.05, 14.21], [1.47, 8.81, 14.4], [0.72, 9.9, 14.82], [3.61, 9.68, 14.86], [3.13, 0.26, 15.14], [1.15, 11.09, 15.22], [0.67, 1.67, 15.5], [3.56, 1.45, 15.54], [2.81, 2.54, 15.96], [0.99, 6.3, 16.15], [1.42, 2.64, 16.16], [3.3, 4.97, 16.53], [3.11, 11.53, 16.53], [1.42, 7.3, 16.9], [0.99, 3.64, 16.91], [2.81, 7.39, 17.1], [3.56, 8.48, 17.53], [0.67, 8.27, 17.56], [1.15, 11.97, 17.84], [3.13, 9.67, 17.92], [3.61, 0.25, 18.21], [0.72, 0.03, 18.24], [1.47, 1.12, 18.66], [3.29, 4.88, 18.85], [2.85, 1.22, 18.86], [0.98, 3.55, 19.23], [1.16, 10.11, 19.23], [2.85, 5.88, 19.6], [3.29, 2.22, 19.61], [1.47, 5.97, 19.8], [0.72, 7.06, 20.23], [3.61, 6.85, 20.26], [3.11, 10.52, 20.56], [1.15, 8.24, 20.64], [0.66, 11.93, 20.88], [3.55, 11.71, 20.92], [2.8, 12.82, 21.31], [0.98, 3.46, 21.55], [1.41, 12.9, 21.52], [3.3, 2.1, 21.91], [3.09, 8.69, 21.98], [1.41, 4.48, 22.27], [0.98, 0.77, 22.28], [2.79, 4.59, 22.47], [3.55, 5.65, 22.96], [0.66, 5.47, 22.89], [1.13, 9.07, 23.32], [3.14, 6.8, 23.48], [3.6, 10.51, 23.58], [0.7, 10.28, 23.66], [1.46, 11.37, 24.03], [3.31, 1.98, 24.17], [2.85, 11.5, 24.24], [0.98, 0.58, 24.56], [1.1, 7.17, 24.59], [2.89, 2.96, 24.94], [3.27, 12.55, 24.9], [1.52, 3.0, 25.27], [0.76, 4.14, 25.55], [3.66, 3.98, 25.46], [1.23, 5.34, 25.89], [0.94, 2.45, 53.4], [0.94, 12.47, 53.0], [3.08, 2.54, 51.57], [3.09, 12.88, 50.59], [3.08, 3.96, 49.17], [0.95, 12.83, 48.57], [3.09, 9.01, 48.85], [0.94, 2.49, 47.79], [3.08, 6.41, 47.72], [0.95, 10.27, 47.35], [0.95, 6.22, 45.78], [3.09, 12.82, 45.44], [3.08, 2.88, 45.36], [0.95, 9.0, 44.87], [0.95, 12.73, 43.59], [3.08, 5.73, 43.09], [3.08, 8.91, 43.01], [0.95, 2.39, 42.67], [0.94, 11.19, 41.26], [3.08, 2.27, 40.74], [0.95, 6.11, 40.62], [3.08, 12.67, 39.8], [0.94, 8.83, 39.69], [3.08, 4.62, 39.16], [3.08, 8.95, 37.75], [0.95, 2.35, 37.4], [0.95, 12.29, 37.33], [3.08, 6.17, 36.84], [3.08, 2.44, 35.55], [0.95, 9.44, 35.05], [0.94, 6.26, 34.98], [3.08, 12.78, 34.64], [3.09, 3.69, 33.05], [0.94, 12.96, 32.7], [3.08, 9.08, 32.6], [0.95, 2.41, 31.54], [3.05, 6.28, 31.93], [0.95, 10.51, 31.17], [0.92, 6.23, 30.02], [0.95, 8.85, 28.85], [2.93, 5.38, 27.59], [3.09, 8.68, 26.92]], "largest_force_eV_per_A": 0.055}, "notes_on_the_results": {"warnings": ["CaB₂O₄'s bare levels, and so the dipole, are those of its partly filled plane, and may be far from a real surface's. So may the line-up, where the crystals hardly bond."]}, "run_times": ["structure search with the learned potential PET-MAD and D3 (140 atoms): 654 s on 16 vCPUs (AMD EPYC).", "r²SCAN+rVV10 potentials and edges of a bulk crystal in our DFT code, 2 runs (28 atoms): 9 to 22 s each on 16 vCPUs (AMD EPYC, Intel Xeon).", "HSE06 band edges of a bulk crystal in our DFT code, 2 runs (28 atoms): 10 to 15 s each on 60 vCPUs (AMD EPYC).", "r²SCAN+rVV10 relaxation of a slab in our DFT code, 3 runs (42 to 140 atoms): 66 to 620 s each on 16 vCPUs (AMD EPYC, Intel Xeon).", "r²SCAN+rVV10 single point of a slab in our DFT code, 3 runs (42 to 140 atoms): 33 to 187 s each on 16 vCPUs (AMD EPYC)."]}